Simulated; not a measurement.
{"property": "local vibrational modes of a defect", "host": "polar orthorhombic HfO₂", "formula": "HfO2", "defect": "Mg on a site of Hf paired with N on a site of O", "symbol": "Mg_Hf–N_O", "charge": "+2", "space_group_of_the_host": "Pca2_1", "series": ["Local modes of N on a site of O paired with another defect, in polar orthorhombic HfO₂", "Local modes of Mg_Hf–N_O in polar orthorhombic HfO₂, by charge", "Local modes of Mg_Hf–N_O(+2) across hosts"], "method": "Every value is calculated by DFT, and not measured, in the plane-wave PAW program VASP 6.6.1, and is in the meta-GGA r²SCAN unless it's under another method's name. The cell has 96 sites, on the lattice of r²SCAN in our DFT code, with one mean-value k-point, a cutoff of 500 eV and the PAW files Hf_sv_GW, Mg, N_GW_new and O_GW_new. Its charge has a uniform background, and its forces no correction for that. Each run began with a rough one in PBEsol, from neutral atoms, whose mismatch in charge can set off a BRMIX warning there. The form and spin that it starts from were the lowest at this charge in HSE06, in a search of many sites, shapes and spins in our DFT code, on an earlier build, in which this charge is stable for some Fermi levels. That leaves out states whose carrier spreads into the host's bands. Such a search misses a lower form in about 4% of cases. r²SCAN relaxed that start, and moved the light atom (N#1) by ±0.02 Å along three axes. The other force constants began as the perfect supercell's in r²SCAN, with guessed springs for new bonds. Those that a local mode needs were then calculated, by further moves along it, until at least 95% of it lay along calculated moves. That analysis is by our own code. To compare methods, the screened hybrid HSE06 and the GGAs PBEsol and RPBE were each set to relax the defect in that cell, and to move it there along the highest of those modes, up to three (only the highest of a degenerate set), allowing for a small change in their shape. All keep that one lattice. Each method's own would change its values. There is no dispersion term, spin–orbit coupling, temperature or zero-point expansion of the lattice.", "lab_check": "For modes of heavier atoms, r²SCAN passed a check against 45 measured lines in semiconductors, with none in an oxide. It found no mode for one. Its harmonic values of the rest were 2.0% off on average and 9% at worst, and its changes between defects in one host were 8% off, with the right sign in 269 of the 270 that were over 3%. HSE06 was about 2% off, and PBEsol and RPBE 3 to 4% too low. Over both H and heavier atoms, 45 isotope shifts were 4.6% off. Most of the measured lines were read in abstracts, reviews and tables, and no mode in a gap of the host's bands was among them.", "known_error": "In 95 defects in oxides, nitrides and other crystals with wide gaps, a cell of about twice this size changed local modes by 0.5% on average and 2.6% at most, but for one that relaxed otherwise. A 2×2×2 k-mesh changed those of about 120 defects by 0.2% on average and 3% at most. Harder PAW files at 950 eV changed 115 defects' modes by 0.5% on average and 7% at most. Moving every atom changed three defects' by at most 0.2%. A mode near a band's edge can count as local in one cell and not in another, and one can be missed if it's weakly localised, above all in a gap, or if it lies mostly on a displaced neighbour. Under 1,000 cm⁻¹ HSE06's values, which come from its forces, are now and then rough. ", "definitions": "A local mode here lies outside the perfect crystal's phonon bands (over 1% above their top, or in a gap and 2.5% clear of them), and has at least 30% of its kinetic energy on the light atoms and their neighbours. The defect's other atoms may have modes of their own, which are given apart, and only where they were calculated and lie over 2% above the bands. The point group is that of the atoms within about 3 Å of the defect, to 0.05 Å. Modes that it makes degenerate are given as one, at their mean, since the cell's shape and its k-points can split them, and can lower the point group too. Wavenumbers are harmonic unless they're called anharmonic, and are for each element's commonest isotope. Whether a mode shows in infrared absorption or Raman scattering isn't calculated. A light atom's force constants and own wavenumbers are with every other atom held, along its three principal axes, and aren't lines of a spectrum. Its quartiles are those of the wavenumbers among which its kinetic energy along that axis is shared once all atoms move. Inside the host's bands these are rough, since they rest mostly on the perfect crystal's force constants, and are no sharp lines. A small v is a vacancy.", "structure_in_r²SCAN": {"shape": "One Mg lies 0.55 Å from a 7-fold site of Hf, with 6 O at 1.93 to 2.35 Å and 1 N at 2.25 Å. One N lies between the sites, with 2 O at 1.35 to 1.37 Å, 1 Mg at 2.25 Å and 1 Hf at 2.32 Å. A 3-fold site of O is empty, 2.55 Å from the Mg and 1.37 Å from the N. Those two atoms are 2.25 Å apart.", "point_group": "C1", "atoms_Å": {"N#1": "0.000 0.000 0.000", "O#2": "1.142 0.036 -0.720", "O#3": "0.283 -0.352 1.294", "Mg#4": "1.011 -2.004 -0.215", "Hf#5": "-1.865 1.383 -0.113"}, "largest_force_left_eV/Å": 0.006}, "electrons_in_r²SCAN": {"net_spin_μB": 1, "moments_in_the_atoms'_spheres_μB": {"N#1": 0.47, "O#2": 0.17, "O#3": 0.11}, "least_gap_within_one_spin_at_the_k_point_eV": 2.49, "energies_of_other_net_spins_above_it_unrelaxed_eV": {"3 μB": 4.71}}, "top_of_the_host's_phonon_bands_in_r²SCAN": "786 cm⁻¹, from the force constants of a perfect cell of 144 sites. Those lack the long-range field of the longest longitudinal optical waves, which may lie higher, or in a gap. Without that field a gap among the optical bands can also close, and a mode in it then isn't listed.", "local_modes": [{"r²SCAN_wavenumber_cm⁻¹": 1128, "degeneracy": 1, "lies": "43% above the host's phonon bands", "shares_of_its_kinetic_energy": {"N#1": 0.6, "O#2": 0.25, "O#3": 0.14}, "moves_for_a_longest_of_1": {"N#1": "-0.96 0.20 -0.18", "O#2": "0.56 0.00 -0.22", "O#3": "0.21 -0.07 0.39"}, "changes_of_bonds_with_those_moves": {"N#1–O#2": 1.31, "N#1–O#3": 0.85, "N#1–Mg#4": 0.62, "N#1–Hf#5": -0.91}, "isotopes_in_r²SCAN": [{"change": "¹⁵N in place of ¹⁴N at N#1", "wavenumber_cm⁻¹": 1105, "shift_cm⁻¹": -22.8}], "by_method_cm⁻¹": {"r²SCAN": 1128, "HSE06": 1208, "PBEsol": 1115, "RPBE": 1091}, "methods'_range_as_%_of_their_mean": 10.3}, {"r²SCAN_wavenumber_cm⁻¹": 917, "degeneracy": 1, "lies": "17% above the host's phonon bands", "motion": "N#1 moves to and fro between O#2 and O#3, lengthening one distance as it shortens the other: an asymmetric stretch.", "shares_of_its_kinetic_energy": {"N#1": 0.59, "O#3": 0.21, "O#2": 0.14}, "moves_for_a_longest_of_1": {"N#1": "0.21 0.21 -0.96", "O#2": "-0.33 -0.06 0.31", "O#3": "0.17 -0.13 0.52", "Mg#4": "0.02 0.03 -0.07"}, "changes_of_bonds_with_those_moves": {"N#1–O#2": -1.14, "N#1–O#3": 1.47}, "isotopes_in_r²SCAN": [{"change": "¹⁵N in place of ¹⁴N at N#1", "wavenumber_cm⁻¹": 899, "shift_cm⁻¹": -18.1}], "by_method_cm⁻¹": {"r²SCAN": 917, "HSE06": 1023, "PBEsol": 932, "RPBE": 892}, "methods'_range_as_%_of_their_mean": 13.9}], "light_atoms_in_r²SCAN": [{"atom": "N#1", "neighbours_Å": {"O#2": 1.35, "O#3": 1.37, "Mg#4": 2.255, "Hf#5": 2.324}, "principal_axes": [{"axis": "-0.95 0.23 -0.20", "force_constant_eV/Å²": 43.2, "own_wavenumber_cm⁻¹": 916, "quartiles_cm⁻¹": [400, 1130, 1130]}, {"axis": "-0.25 -0.21 0.95", "force_constant_eV/Å²": 27.7, "own_wavenumber_cm⁻¹": 733, "quartiles_cm⁻¹": [240, 920, 920]}, {"axis": "0.17 0.95 0.26", "force_constant_eV/Å²": 7.27, "own_wavenumber_cm⁻¹": 376, "quartiles_cm⁻¹": [310, 350, 420]}]}], "bonds_by_method_Å": {"mean from N#1 to O#2 and O#3": {"r²SCAN": 1.36, "HSE06": 1.34, "PBEsol": 1.358, "RPBE": 1.371}}, "host_crystal": {"primitive_cell_Å": ["0.0000 5.0301 0.0000", "0.0000 0.0000 5.0588", "5.2461 0.0000 0.0000"], "supercell_matrices": {"96 sites": [[0, 0, 2], [1, 2, 0], [-2, 0, 1]]}}, "run_times": ["r²SCAN relaxation, force constants and local modes, in VASP, in the small cell (96 atoms): 2,797 s on 32 vCPUs (Intel Xeon).", "HSE06 relaxation and displacements, in VASP, in the small cell (96 atoms): 11,255 s on 32 vCPUs (Intel Xeon).", "PBEsol relaxation and displacements, in VASP, in the small cell (96 atoms): 1,493 s on 32 vCPUs (AMD EPYC).", "RPBE relaxation and displacements, in VASP, in the small cell (96 atoms): 1,071 s on 32 vCPUs (Intel Xeon).", "r²SCAN single point at another spin, in VASP, in the small cell (96 atoms): 726 s on 32 vCPUs (Intel Xeon)."]}